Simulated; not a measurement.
{"material": "P6/mmm LaCu₂(0001) on I4/mmm SrO₂(001)", "family": "metals on semiconductors and insulators", "design": {"substrate": "SrO2", "film": "LaCu2", "fit": 1}, "method": "One abrupt interface between two stoichiometric slabs in vacuum, at 0 K, with the film strained to the substrate. Indices are on the axes of each space group's standard setting. Each crystal was relaxed beforehand in r²SCAN+rVV10 in VASP. The learned potential PET-MAD ranked its faces and endings, and with D3 chose the arrangement, and but for magnetic metals and some other magnets set the film's thinning and inner displacements and each slab's far face, which DFT holds as they are. r²SCAN+rVV10 in our DFT code (PAW, 480 eV, dipole correction) relaxed up to 6 Å on each side of the interface, and the same atoms of each slab alone, for up to three pairs of endings. The values are those of the pair with the highest work of separation less the cost of its two cuts, which is the potential's less what the bare slabs gain in DFT. Band edges are those of the unstrained bulk crystals in HSE06, plus any spin–orbit shift from r²SCAN in VASP, lined up by the atoms' potentials in each slab's middle, and followed to the interface along any field there.", "check_against_measurements": {"summary": "The barriers were compared with published measurements on 249 pairs, whatever face was measured and with a pair's two barriers related by its measured gap, and were 0.45 eV off for electrons and 0.53 for holes (root mean square), with the largest misses on wide gaps. Their differences between two substrates under one metal beat predicting none, though for electrons only narrowly without the gaps of over 5 eV, but those between two metals on one substrate didn't: they were 0.44 eV off against 0.38, though 70% of those measured at 0.2 eV or more had the right sign. The works were compared with those of 62 pairs, mostly from liquid drops on ceramics or glass and then raised by 28% (the median by which the solid metals' calculated surface energies exceed their liquids' measured surface tensions), and were 0.76 J/m² too high on average, most of all on nitrides, SiC and diamond, and their differences were worse than predicting none (1.04 against 0.54 J/m²). The dipole is unchecked. Where two metals' barriers were calculated to differ by 0.65 eV or more, the measured difference was typically a third of that, so a ranking of metals is the calculation's, and may not hold in real contacts. The 25 electron barriers that were calculated at 0.6 eV or less, with 1.5 eV or more for holes, were 0.5 eV too low on average. About a fifth of the library was added after this comparison: most of its magnets, ordered alloys and semimetals, every crystal of over 24 atoms, and those with Pr, Nd or a noble gas. Eleven electron barriers with those metals, seven of them Cr's, were then 0.77 eV off, or 0.43 without Cr on BN, which was 2.2 eV too low. Three more were stopped unfinished.", "properties": {"electron barrier": {"bar": "missed, with an error in a change of substrate of 0.63 eV, against a bar of 0.40 and 1.31 for predicting no change", "least_change_taken_as_resolved": "0.65 eV"}, "hole barrier": {"bar": "missed, with an error in a change of substrate of 0.80 eV, against a bar of 0.40 and 1.71 for predicting no change", "least_change_taken_as_resolved": "0.8 eV"}}, "failed": {"a barrier's change between two metals on one substrate": "an error of 0.44 eV, against a bar of 0.40 and 0.38 for predicting no change", "work of separation": "an error in a change of 1.04 J/m², against a bar of 0.45 and 0.54 for predicting no change"}}, "known_limit": "Against measurements of liquid metals on crystals with a gap, this method's works of separation did worse than predicting no change. They are those of ideal, clean faces, and can be many times the measured ones, above all on diamond, SiC and nitrides. Our DFT code often warns that a k-mesh, which is shifted off Γ, lacks the crystal's symmetry. For 107 bulk crystals with that warning, the HSE06 gaps were within 0.1 eV of VASP's. Its effect on the slabs is untested.", "warnings": ["Nothing tests how far the two crystals would react in time, or whether this interface could be grown. Other faces, endings or oxygen contents can give very different values."], "caution": "Some of these results are doubtful; see the notes after them.", "substrate": {"formula": "SrO2", "space_group": "I4/mmm", "lattice_lengths_A": [3.532, 3.532, 6.64], "face": "(001)", "cells_in_the_ending": 1, "outer_planes_before_relaxing": "O, Sr at 0.7 Å, O at 1.5 Å", "on_the_relaxed_bare_face": "each element's outermost atom lies at a depth of 0.0 Å for O and 0.8 Å for Sr", "hse06_gap_eV": 4.7, "r2scan_rvv10_gap_without_spin_orbit_coupling_eV": 3.46, "spin_orbit_coupling_included": true, "bare_ionisation_energy_eV": 5.97, "bare_electron_affinity_eV": 1.27}, "film": {"formula": "LaCu2", "space_group": "P6/mmm", "lattice_lengths_A": [4.283, 4.283, 3.848], "face": "(0001)", "cells_in_the_ending": 1, "outer_planes_before_relaxing": "La, Cu₂ at 1.9 Å", "on_the_relaxed_bare_face": "each element's outermost atom lies at a depth of 0.0 Å for La and 1.8 Å for Cu", "note": "The lattice lengths are the unstrained crystal's, and the bare levels the strained film's.", "bare_work_function_eV": 2.87}, "fit": "5 cells of LaCu₂(0001) on 6 of SrO₂(001), with [1-100] along [100], in 74.8 Å² and 153 atoms; the film is strained by −1.1% and −4.8% in the plane and +4.9% along its normal", "values": {"electron_barrier_eV": 1.32, "hole_barrier_eV": 3.39, "work_of_separation_J_per_m2": 7.22, "shortest_distance_across_A": 2.31, "interface_dipole_eV": 0.29}, "standard_errors": {}, "definitions": {"electron_barrier_eV": "The substrate's conduction edge less the Fermi level.", "hole_barrier_eV": "The Fermi level less the substrate's valence edge.", "work_of_separation_J_per_m2": "The energy to part the interface into two relaxed slabs, with the film still strained.", "shortest_distance_across_A": "The shortest distance between an atom of the substrate and one of the film.", "interface_dipole_eV": "How far joining raises the film's levels against the substrate's, from where a common vacuum level puts them."}, "search": ["the learned potential PET-MAD, with D3's dispersion, relaxed 32 placings of 2 pairs of endings, and has a work of separation of 7.58 J/m² for this one", "SrO₂ ends, before relaxing and in one cell of its face, in O, Sr at 0.7 Å, O at 1.5 Å", "LaCu₂ ends, before relaxing and in one cell of its face, in La, Cu₂ at 1.9 Å"], "other_endings": [], "bonding": "shortest distance across 2.31 Å (La–O, the film's atom first); contacts within 1.17 times their covalent radii and 0.7 Å of both atoms' shortest: La–O 30.7 per nm² at 2.31–2.93 Å", "structure": {"cell_A": [[-7.063, 0.0, 0.0], [-3.532, -10.595, 0.0], [0.0, 0.0, 44.8]], "symbols": "O Sr O O Sr O O Sr O O Sr O O Sr O O Sr O O Sr O O Sr O O Sr O O Sr O O Sr O O Sr O O Sr O O Sr O O Sr O O Sr O O Sr O O Sr O O Sr O O Sr O O Sr O O Sr O O Sr O O Sr O O Sr O O Sr O O Sr O O Sr O O Sr O O Sr O O Sr O O Sr O O Sr O O Sr O O Sr O O Sr O Cu Cu La Cu Cu La Cu Cu La Cu Cu La Cu Cu La Cu Cu La Cu Cu La Cu Cu La Cu Cu La Cu Cu La Cu Cu La Cu Cu La Cu Cu La Cu Cu La Cu Cu La", "substrate_atoms": 108, "positions_from_the_learned_potential_A": [[-3.54, -3.54, 7.21], [-5.3, -5.3, 8.01], [-3.53, -3.54, 8.72], [-5.31, -5.29, 10.56], [-7.07, -7.06, 11.31], [-5.3, -5.3, 12.05], [-7.06, -7.06, 13.87], [-5.3, -5.3, 14.62], [-7.06, -7.06, 15.37], [-5.3, -5.3, 17.19], [-7.06, -7.06, 17.94], [-5.3, -5.3, 18.69], [-7.06, -7.06, 20.51], [-5.3, -5.3, 21.08], [-7.0, -7.13, 22.01], [-5.3, -5.3, 24.89], [-7.06, -7.03, 24.48], [-6.86, -3.39, 26.97], [-3.54, -0.01, 7.21], [-5.3, -1.77, 8.01], [-3.53, -0.01, 8.72], [-5.31, -1.76, 10.56], [-7.07, -3.53, 11.31], [-5.3, -1.77, 12.05], [-7.06, -3.53, 13.87], [-5.3, -1.77, 14.62], [-7.06, -3.53, 15.37], [-5.3, -1.77, 17.19], [-7.06, -3.53, 17.94], [-5.3, -1.77, 18.69], [-7.06, -3.53, 20.51], [-5.29, -1.76, 21.12], [-7.0, -3.47, 22.01], [-5.31, -1.7, 24.82], [-7.06, -3.56, 24.48], [-10.41, -10.37, 26.98], [-7.07, -3.54, 7.21], [-1.77, -5.3, 8.01], [-7.07, -3.54, 8.72], [-1.78, -5.29, 10.56], [-3.54, -7.06, 11.31], [-1.77, -5.3, 12.05], [-3.53, -7.06, 13.87], [-1.77, -5.3, 14.62], [-3.53, -7.06, 15.37], [-1.77, -5.3, 17.19], [-3.53, -7.06, 17.94], [-1.77, -5.3, 18.69], [-3.53, -7.06, 20.51], [-8.83, -5.3, 21.46], [-3.58, -7.13, 22.01], [-1.77, -5.3, 24.01], [-3.55, -7.02, 24.47], [-3.77, -3.43, 26.93], [-0.0, -0.01, 7.21], [-1.77, -1.77, 8.01], [-0.0, -0.01, 8.72], [-1.78, -1.76, 10.56], [-3.54, -3.53, 11.31], [-1.77, -1.77, 12.05], [-3.53, -3.53, 13.87], [-1.77, -1.77, 14.62], [-3.53, -3.53, 15.37], [-1.77, -1.77, 17.19], [-3.53, -3.53, 17.94], [-1.77, -1.77, 18.69], [-3.53, -3.53, 20.51], [-1.76, -1.79, 21.09], [-3.58, -3.47, 22.01], [-1.75, -1.86, 24.94], [-3.55, -3.58, 24.46], [-3.37, -0.22, 26.99], [-3.54, -7.07, 7.21], [-5.3, -8.84, 8.01], [-3.53, -7.07, 8.72], [-5.31, -8.82, 10.56], [-7.07, -10.59, 11.31], [-5.3, -8.83, 12.05], [-3.53, 0.0, 13.87], [-5.3, -8.83, 14.62], [-3.53, 0.0, 15.37], [-5.3, -8.83, 17.19], [-3.53, 0.0, 17.94], [-5.3, -8.83, 18.69], [-3.53, 0.0, 20.51], [-5.29, -8.84, 21.12], [-3.52, -0.01, 22.02], [-5.3, -8.9, 24.83], [-3.51, -0.03, 24.51], [-6.86, -7.21, 26.98], [-7.07, -7.07, 7.21], [-8.83, -8.84, 8.01], [-7.07, -7.07, 8.72], [-8.84, -8.82, 10.56], [-3.54, -10.59, 11.31], [-8.83, -8.83, 12.05], [0.0, 0.0, 13.87], [-8.83, -8.83, 14.62], [0.0, 0.0, 15.37], [-8.83, -8.83, 17.19], [0.0, 0.0, 17.94], [-8.83, -8.83, 18.69], [0.0, 0.0, 20.51], [-8.82, -8.81, 21.1], [-10.58, -10.59, 22.02], [-8.81, -8.74, 24.92], [-10.58, -10.57, 24.51], [-3.75, -7.18, 26.95], [-7.72, -9.46, 37.59], [-3.05, -0.99, 37.59], [-5.39, -9.47, 35.72], [-7.73, -9.47, 33.71], [-3.06, -0.99, 33.71], [-5.4, -9.39, 31.72], [-7.74, -9.47, 29.94], [-3.07, -0.95, 29.87], [-5.32, -9.04, 27.25], [-0.66, -0.99, 37.59], [-6.58, -3.11, 37.59], [-5.39, -0.99, 35.72], [-0.67, -0.99, 33.71], [-6.59, -3.11, 33.71], [-5.39, -1.09, 31.73], [-0.68, -1.0, 29.91], [-6.61, -3.15, 29.71], [-5.33, -1.56, 27.25], [-7.72, -5.23, 37.59], [-6.58, -7.34, 37.59], [-5.39, -5.23, 35.72], [-7.73, -5.23, 33.71], [-6.59, -7.35, 33.71], [-5.42, -5.26, 31.68], [-7.78, -5.24, 29.76], [-6.61, -7.34, 29.67], [-5.32, -5.3, 27.27], [-4.19, -3.11, 37.59], [-3.05, -5.22, 37.59], [-1.86, -3.11, 35.72], [-4.2, -3.11, 33.71], [-3.06, -5.23, 33.71], [-1.86, -3.12, 31.7], [-4.18, -3.12, 29.79], [-3.06, -5.23, 29.81], [-1.85, -2.28, 27.27], [-4.19, -7.34, 37.59], [-10.12, -9.46, 37.59], [-8.92, -7.35, 35.72], [-4.2, -7.35, 33.71], [-10.12, -9.47, 33.71], [-8.93, -7.34, 31.7], [-4.16, -7.36, 29.74], [-10.12, -9.52, 29.91], [-8.9, -8.35, 27.26]], "relaxed_positions_A": [[-3.54, -3.54, 7.21], [-5.3, -5.3, 8.01], [-3.53, -3.54, 8.72], [-5.31, -5.29, 10.56], [-7.07, -7.06, 11.31], [-5.3, -5.3, 12.05], [-7.06, -7.06, 13.87], [-5.3, -5.3, 14.62], [-7.06, -7.06, 15.37], [-5.3, -5.3, 17.19], [-7.06, -7.06, 17.94], [-5.3, -5.3, 18.69], [-7.06, -7.06, 20.51], [-5.3, -5.3, 21.08], [-7.05, -7.06, 22.0], [-5.31, -5.29, 24.91], [-7.05, -7.05, 24.45], [-6.82, -3.27, 26.91], [-3.54, -0.01, 7.21], [-5.3, -1.77, 8.01], [-3.53, -0.01, 8.72], [-5.31, -1.76, 10.56], [-7.07, -3.53, 11.31], [-5.3, -1.77, 12.05], [-7.06, -3.53, 13.87], [-5.3, -1.77, 14.62], [-7.06, -3.53, 15.37], [-5.3, -1.77, 17.19], [-7.06, -3.53, 17.94], [-5.3, -1.77, 18.69], [-7.06, -3.53, 20.51], [-5.3, -1.75, 21.5], [-7.05, -3.53, 22.0], [-5.31, -1.73, 24.06], [-7.05, -3.53, 24.45], [-10.58, -10.54, 26.94], [-7.07, -3.54, 7.21], [-1.77, -5.3, 8.01], [-7.07, -3.54, 8.72], [-1.78, -5.29, 10.56], [-3.54, -7.06, 11.31], [-1.77, -5.3, 12.05], [-3.53, -7.06, 13.87], [-1.77, -5.3, 14.62], [-3.53, -7.06, 15.37], [-1.77, -5.3, 17.19], [-3.53, -7.06, 17.94], [-1.77, -5.3, 18.69], [-3.53, -7.06, 20.51], [-8.83, -5.3, 21.52], [-3.55, -7.07, 22.0], [-1.78, -5.29, 23.99], [-3.57, -7.05, 24.45], [-3.82, -3.29, 26.9], [-0.0, -0.01, 7.21], [-1.77, -1.77, 8.01], [-0.0, -0.01, 8.72], [-1.78, -1.76, 10.56], [-3.54, -3.53, 11.31], [-1.77, -1.77, 12.05], [-3.53, -3.53, 13.87], [-1.77, -1.77, 14.62], [-3.53, -3.53, 15.37], [-1.77, -1.77, 17.19], [-3.53, -3.53, 17.94], [-1.77, -1.77, 18.69], [-3.53, -3.53, 20.51], [-1.77, -1.77, 21.1], [-3.55, -3.53, 22.0], [-1.78, -1.84, 24.91], [-3.57, -3.54, 24.45], [-3.51, -0.04, 26.94], [-3.54, -7.07, 7.21], [-5.3, -8.84, 8.01], [-3.53, -7.07, 8.72], [-5.31, -8.82, 10.56], [-7.07, -10.59, 11.31], [-5.3, -8.83, 12.05], [-3.53, 0.0, 13.87], [-5.3, -8.83, 14.62], [-3.53, 0.0, 15.37], [-5.3, -8.83, 17.19], [-3.53, 0.0, 17.94], [-5.3, -8.83, 18.69], [-3.53, 0.0, 20.51], [-5.3, -8.84, 21.5], [-3.54, 0.0, 22.0], [-5.31, -8.86, 24.06], [-3.54, 0.0, 24.49], [-6.81, -7.31, 26.91], [-7.07, -7.07, 7.21], [-8.83, -8.84, 8.01], [-7.07, -7.07, 8.72], [-8.84, -8.82, 10.56], [-3.54, -10.59, 11.31], [-8.83, -8.83, 12.05], [0.0, 0.0, 13.87], [-8.83, -8.83, 14.62], [0.0, 0.0, 15.37], [-8.83, -8.83, 17.19], [0.0, 0.0, 17.94], [-8.83, -8.83, 18.69], [0.0, 0.0, 20.51], [-8.83, -8.82, 21.1], [-10.6, -10.59, 22.0], [-8.84, -8.75, 24.91], [-10.6, -10.59, 24.49], [-3.82, -7.29, 26.91], [-7.68, -9.48, 37.77], [-3.01, -1.01, 37.77], [-5.35, -9.48, 35.9], [-7.69, -9.49, 33.89], [-3.01, -1.01, 33.89], [-5.35, -9.41, 31.84], [-7.7, -9.5, 30.01], [-3.01, -1.0, 29.99], [-5.32, -9.07, 27.57], [-0.62, -1.01, 37.77], [-6.54, -3.12, 37.77], [-5.35, -1.01, 35.9], [-0.63, -1.01, 33.89], [-6.54, -3.13, 33.89], [-5.35, -1.1, 31.84], [-0.63, -1.01, 29.99], [-6.57, -3.16, 29.88], [-5.32, -1.5, 27.56], [-7.68, -5.24, 37.77], [-6.54, -7.36, 37.77], [-5.35, -5.25, 35.9], [-7.69, -5.25, 33.89], [-6.54, -7.37, 33.89], [-5.36, -5.26, 31.78], [-7.71, -5.26, 29.85], [-6.57, -7.36, 29.87], [-5.32, -5.29, 27.26], [-4.15, -3.13, 37.77], [-3.01, -5.24, 37.77], [-1.81, -3.13, 35.9], [-4.16, -3.13, 33.89], [-3.01, -5.25, 33.89], [-1.82, -3.14, 31.8], [-4.13, -3.15, 29.9], [-3.01, -5.26, 29.87], [-1.81, -2.21, 27.24], [-4.15, -7.36, 37.77], [-10.07, -9.48, 37.77], [-8.88, -7.37, 35.9], [-4.16, -7.37, 33.89], [-10.08, -9.49, 33.89], [-8.88, -7.36, 31.8], [-4.13, -7.36, 29.89], [-10.07, -9.52, 30.01], [-8.87, -8.37, 27.24]], "largest_force_eV_per_A": 0.077}, "notes_on_the_results": {"warnings": ["The joined cell has rearranged, moving an atom of O in SrO₂ by 3.3 Å, and another search could end elsewhere.", "The crystals have begun to react or mix, and the values include that. These atoms have lost at least half of their shortest bonds to their own crystal, and are bonded to the other: 9 O of SrO₂ (from O to La)."]}, "run_times": ["structure search with the learned potential PET-MAD and D3 (153 atoms): 516 s on 16 vCPUs (AMD EPYC).", "r²SCAN+rVV10 potentials and edges of a bulk crystal in our DFT code (3 atoms): 7 s on 16 vCPUs (Intel Xeon).", "HSE06 band edges of a bulk crystal in our DFT code (3 atoms): 8 s on 16 vCPUs (Intel Xeon).", "r²SCAN+rVV10 relaxation of a slab in our DFT code, 2 runs (108 to 153 atoms): 308 to 1,414 s each on 16 vCPUs (Intel Xeon).", "r²SCAN+rVV10 single point of a slab in our DFT code (153 atoms): 238 s on 60 vCPUs (AMD EPYC).", "r²SCAN+rVV10 single point of a slab in our DFT code (108 atoms): 198 s on 16 vCPUs (Intel Xeon).", "r²SCAN+rVV10 relaxation of a slab in our DFT code (45 atoms): 428 s on 16 vCPUs (Intel Xeon).", "r²SCAN+rVV10 single point of a slab in our DFT code (45 atoms): 405 s on 16 vCPUs (Intel Xeon)."]}